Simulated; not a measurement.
{"formula": "La2RhTl8", "space_group": "P4/mmm", "property": "orbital make-up of the electronic states", "method": {"name": "r²SCAN, with Löwdin's projections of the states", "program": "our DFT code", "known_error": "In our tests on 61 crystals, our DFT code and VASP agreed within 0.05 eV on a centre and 1 point on a share nine times in ten, but another choice of orbitals often changes a share by 10 to 60% of itself, and typically moves a centre by 0.1 eV, or by 0.3 for an early metal's d and 0.7 for a metal's p."}, "notes": ["Our DFT code projects the states on free atoms' orbitals, made orthogonal by Löwdin's method, and our own script averages over energy, so counts and shares are approximate.", "A shell's centre is the mean energy of the middle 80% of its filled states, over all its element's atoms, and its marks are the means around their 10% and 90% points. Its count includes its share of the bonds, so a formally empty shell has one too.", "Energies are from the Fermi level, and states are counted down to −12 eV, or −17 for La 5d, Tl 6s and Tl 6p. A shell may have gaps between its marks, so its centre is a mean and needn't be a level. Weight in a distant band can pull a mark far out, and the centre too.", "Densities of states are of both spins, and are converged to about 5%, except beside narrow peaks and in dips. Those at the Fermi level are averaged over about 0.1 eV, so beside a steep edge they take in its tail.", "The rest of the states lies in shells that aren't named, such as most elements' outer s, or in no orbital, as between the atoms. Most metals' empty p shells aren't projected on, so their neighbours' counts and shares take in part of that weight.", "The d shell of La is wide enough to take in part of the neighbours' states, so its weight in the filled states and at the Fermi level can be too high.", "The f shell of La is empty in the free atom, so its count is mixed in from other states, and its weight in the filled states and at the Fermi level depends much on the projection.", "These states are calculated without spin–orbit coupling, which would split Tl 6p."], "values": {"filled_shells": {"La 5d": {"electrons_per_atom": 2.3, "centre_eV": -2.23, "lower_mark_eV": -7.4, "upper_mark_eV": -0.4}, "La 4f": {"electrons_per_atom": 0.1, "centre_eV": -1.29, "lower_mark_eV": -5.2, "upper_mark_eV": -0.1}, "Rh 4d": {"electrons_per_atom": 8.4, "centre_eV": -1.93, "lower_mark_eV": -3.4, "upper_mark_eV": -0.9}, "Tl 6s": {"electrons_per_atom": 1.4, "centre_eV": -6.34, "lower_mark_eV": -8.7, "upper_mark_eV": -3.4}, "Tl 6p": {"electrons_per_atom": 1.7, "centre_eV": -2.66, "lower_mark_eV": -7.7, "upper_mark_eV": -0.5}}, "states_at_the_fermi_level_per_eV_per_atom": 0.44, "mean_states_per_eV_per_atom_in_ranges_from_the_fermi_level": {"−1.5 to 0 eV": 0.68, "−0.3 to 0 eV": 0.45, "0 to 0.3 eV": 0.46, "0 to 1.5 eV": 0.52}, "shares_at_the_fermi_level_percent": {"Tl 6p": 49, "La 5d": 24, "Rh 4d": 9, "Tl 6s": 9, "La 4f": 5, "the rest": 4}, "states_at_the_fermi_level_per_eV_per_atom_of_its_element": {"La 5d": 0.57, "La 4f": 0.13, "Rh 4d": 0.45, "Tl 6s": 0.056, "Tl 6p": 0.29}}, "structure": {"cell": {"a": 4.83, "c": 12.714}, "sites": [["La", "2g", 0, 0, 0.3033], ["Rh", "1a", 0, 0, 0], ["Tl", "2e", 0, 0.5, 0.5], ["Tl", "2h", 0.5, 0.5, 0.3121], ["Tl", "4i", 0, 0.5, 0.1191]], "relaxed_in": "r²SCAN", "starting_structure": "a guess, made by putting other elements into another crystal's structure, and relaxing or resizing it with learned potentials"}, "ground_state": {"method": "r²SCAN", "program": "our DFT code", "energy_above_hull_meV_per_atom": 0, "magnetic_order": "none"}, "notes_on_the_results": {"notes": ["Within 1.5 eV of the Fermi level the density of states, per eV and atom and averaged over about 0.1 eV, is highest (0.98) at −1.40 eV. It stays above half of that from −2.68 to −0.28 eV, which reaches beyond those 1.5 eV. Within 1.5 eV of the Fermi level it is lowest (0.40) at +0.05 eV."]}, "run_times": {"this_property": ["Our DFT code, r²SCAN single point with density of states (11 atoms, 192 k-points, 1,176-point k-mesh for the density of states): 32 s on 16 vCPUs (Intel Xeon)."]}}